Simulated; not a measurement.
{"property": "how strain changes a point defect's energies", "host": "SiGe ordered as zinc blende", "formula": "SiGe", "defect": "an interstitial O paired with an interstitial O", "symbol": "O_i–O_i", "method": "Plane-wave PAW DFT, in a supercell of 256 sites with one k-point away from Γ, Gaussian smearing of 0.01 eV and no symmetry, at 0 K and without vibrations, dispersion or spin–orbit coupling. Each charge starts from its own lowest site, structure and spin, which a search of many sites, rebonded shapes and random moves had found in r²SCAN and HSE06, without strain and with an older build. HSE06 relaxed the atoms to 0.005 eV/Å without strain, and to 0.01 at each strain of the series. DD-r²SCAN and r²SCAN each moved the atoms again, without strain. Each method has its own lattice and elastic constants, and its cutoff's middle is 510 eV in HSE06, 570 eV in DD-r²SCAN and 570 eV in r²SCAN. DD-r²SCAN is a dielectric-dependent global hybrid on r²SCAN, whose 7.7% of exact exchange is the inverse of r²SCAN's optical permittivity. G₀W₀ gives only the slope of the host's gap, on r²SCAN's orbitals and lattice and among 6×6×6 k-points. Each relaxed cell was searched for lower electronic states. A strained one starts from the unstrained structure and magnetic order, so another form may come lower under strain. Dipoles come from the stress less the perfect supercell's, averaged over the defect's own symmetry.", "known_error": "Against measurements, and as a share of their mean size, HSE06 missed the volumes of 12 dopants in Si, Ge, GaAs and diamond by 20% on average, the pressure shifts of 16 levels in Si, Ge, GaAs and InP by 19%, and the traceless dipoles of 6 defects in Si and diamond by 26%, with every clear sign right. Most of those levels' shifts are largely the band's own. No other host was checked, and so no oxide or nitride.", "definitions": "Strain and stress are positive in tension. The conventional cell's a lies along x and its b in the plane of x and y, and tensors are listed as xx, yy, zz, yz, xz and xy. The elastic dipole is minus the formation energy's slope in the strain, with the atoms' chemical potentials fixed. The relaxation volume is that energy's slope in the pressure, where 1 Å³ is 6.24 meV/GPa. It's the crystal's change of volume at a fixed number of sites. An atom's listed neighbours are only its nearest, and may leave out bonds that are over about a tenth longer. Under biaxial strain the crystal is a film on the named plane with a free face, and under uniaxial stress a bar along the named direction with free sides, both by linear elasticity. Slopes are for the printed orientation under each equivalent plane or direction. The series takes at each sign the one that lowers the energy most, as if the defect could turn.", "notes": [], "host_crystal": {"space_group": "F-43m", "a_b_c_Å": {"HSE06": [5.551, 5.551, 5.551], "DD-r²SCAN": [5.538, 5.538, 5.538], "r²SCAN": [5.547, 5.547, 5.547]}, "volume_per_atom_Å3": {"HSE06": 21.38, "DD-r²SCAN": 21.24, "r²SCAN": 21.33}, "bulk_modulus_GPa": {"HSE06": 85, "DD-r²SCAN": 87, "r²SCAN": 84}, "elastic_constants_in_HSE06_GPa": {"C11": 150, "C12": 53, "C44": 76}, "band_gap_eV": {"HSE06": 1.1, "DD-r²SCAN": 1.08, "r²SCAN": 0.77}, "gap_under_pressure_meV_per_GPa": {"HSE06": -17.4, "DD-r²SCAN": -16.5, "r²SCAN": -17.6, "G₀W₀": -11.4}}, "states": [{"charge": 0, "net_spin_μB": 0, "structure_in_HSE06": {"point_group_within_0.04_Å": "m", "in_words": "One O lies between the sites, with 1 Si at 1.61 Å and 1 Ge at 1.82 Å. One O lies between the sites, with 1 Si at 1.61 Å and 1 Ge at 1.80 Å. The host's other largest moves are Ge by 0.49 Å, Si by 0.42 Å, Ge by 0.41 Å and Si by 0.31 Å.", "nearest_atoms_Å": ["O 0.58 -0.79 0.79", "O -0.58 0.79 -0.79", "Si 0.88 0.33 -0.33", "Ge -1.20 1.99 -1.99", "Ge -1.07 -1.32 1.32", "Si 0.44 -2.60 2.60"]}, "Bader_charges_and_volumes_in_HSE06": "O -1.52 e and 14.1 Å³; O -1.54 e and 15.9 Å³; the perfect host's Ge -0.29 e and 23.2 Å³; the perfect host's Si +0.29 e and 19.5 Å³", "elastic_dipole_eV": {"HSE06": [11.0, 11.1, 11.1, -5.9, 0.1, -0.1], "DD-r²SCAN": [11.0, 11.2, 11.2, -6.1, 0.1, -0.1], "r²SCAN": [10.8, 10.9, 10.9, -6.0, 0.1, -0.1]}, "relaxation_volume_Å3": {"HSE06": 20.7, "DD-r²SCAN": 20.5, "r²SCAN": 20.7}, "slopes_of_the_formation_energy": {"meV_per_%_of_biaxial_strain": {"(0 0 1), (0 1 0)": {"HSE06": -142, "DD-r²SCAN": -143, "r²SCAN": -141}, "(1 0 0)": {"HSE06": -144, "DD-r²SCAN": -146, "r²SCAN": -143}}, "meV_per_%_of_strain_under_uniaxial_stress": {"[1 1 0], [1 0 -1]": {"HSE06": -67, "DD-r²SCAN": -68, "r²SCAN": -67}, "[1 -1 0], [1 0 1]": {"HSE06": -70, "DD-r²SCAN": -70, "r²SCAN": -69}, "[0 1 1]": {"HSE06": -7, "DD-r²SCAN": -7, "r²SCAN": -7}, "[0 1 -1]": {"HSE06": -131, "DD-r²SCAN": -134, "r²SCAN": -131}}}}], "agreement_of_the_methods": "Each of the defect's volumes and slopes has 3 methods. Of the 6 that aren't close to zero, they agree on every sign, and their range is a median 2% of the largest size.", "series_in_HSE06": {"hydrostatic_pressure": {"volume_change_%": [-1.5, 0.0, 1.5], "pressure_GPa": [1.32, 0.0, -1.23], "band_gap_eV": [1.074, 1.096, 1.118], "charge_0": {"change_in_formation_energy_meV": [166, 0, -164], "mean_distance_from_O_to_its_1_nearest_Si_Å": [1.609, 1.609, 1.609]}}, "biaxial_strain_on_(0 0 1)_unless_another_is_named": {"strain_%": [-2.0, -1.0, 0.0, 1.0, 2.0], "stress_GPa": [-3.53, -1.71, 0.0, 1.6, 3.09], "volume_change_per_unit_strain": 1.29, "band_gap_eV": [0.855, 0.978, 1.096, 0.923, 0.756], "charge_0": {"plane": ["(0 0 1)", "(0 0 1)", null, "(1 0 0)", "(1 0 0)"], "change_in_formation_energy_meV": [278, 141, 0, -143, -285], "mean_distance_from_O_to_its_1_nearest_Si_Å": [1.609, 1.609, 1.609, 1.609, 1.609]}}, "uniaxial_stress_along_[1 1 0]_unless_another_is_named": {"strain_%": [-1.0, 0.0, 1.0], "stress_GPa": [-1.62, 0.0, 1.55], "volume_change_per_unit_strain": 0.62, "band_gap_eV": [0.99, 1.096, 1.006], "charge_0": {"direction": ["[0 1 1]", null, "[0 1 -1]"], "change_in_formation_energy_meV": [7, 0, -131], "mean_distance_from_O_to_its_1_nearest_Si_Å": [1.609, 1.609, 1.609]}}}, "run_times": ["HSE06 relaxation and search for lower states of the perfect supercell, in the DFT code (256 atoms): 78 s on one H200.", "HSE06 relaxation and search for lower states, in the DFT code (258 atoms): 92 s on one H200.", "HSE06 relaxations and searches for lower states under strain of the perfect supercell, in the DFT code, 4 runs (256 atoms): 139 to 271 s each on one H200.", "HSE06 relaxations and searches for lower states under strain of the perfect supercell, in the DFT code (256 atoms): 152 s on one H100.", "HSE06 relaxations and searches for lower states under strain, in the DFT code (258 atoms): 676 s on one H200.", "DD-r²SCAN relaxation and search for lower states of the perfect supercell, in the DFT code (256 atoms): 102 s on one H200.", "DD-r²SCAN relaxation and search for lower states, in the DFT code (258 atoms): 105 s on one H200.", "r²SCAN relaxation and search for lower states of the perfect supercell, in the DFT code (256 atoms): 176 s on 32 vCPUs (AMD EPYC).", "r²SCAN relaxation and search for lower states, in the DFT code (258 atoms): 229 s on 32 vCPUs (AMD EPYC)."]}